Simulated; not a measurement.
{"series": "Ru clusters on bare monoclinic WO₃(001)", "what_changes": "the number of atoms", "about": "These values are gathered from the members' own records, and the series may have further members that aren't given here. A pair of members is compared in the methods that have both. The methods disagree on it if two put it in opposite orders, each by more than any stated margin, and it's otherwise too close to tell if one is within that margin. Signs are counted likewise. A percentage is null where the mean size is within the margin. Agreement between methods doesn't show that they're right.", "quantities": [{"quantity": "heaped less flat, for the whole cluster (positive if flat is lower), in eV", "methods_and_checks": ["Slab DFT in our DFT code, on the lowest flat and heaped clusters that a search with learned potentials and DFT found. Each semilocal method relaxed those, and any hybrid's or VASP's values are single points. A positive binding is a gain. One that breaks or much stretches a bond of the slab counts as reacted, and is used only where no other was found, or where most clusters react. A cluster is heaped if an atom sits on top of others, or stands over 1.2 Å above one and clearly further from the slab, so an upright one counts. Any other is called flat, and can be tilted, puckered or even three-dimensional. Either may be a saddle. This method missed our own marks against measurements. In r²SCAN+rVV10, dimers' binding on metals had a median error of 47% (0.09 eV; always guessing the measured median gives 34%), too strong in 6 of 14, with the right sign in 10 of 11 changes over 0.1 eV. Lone atoms' binding, nearly all on metals, had a median error of 26% (0.53 eV; always guessing the measured median gives 15%), too strong in 21 of 26, with the right sign in 48 of 62 changes over 0.1 eV. Whether the flat cluster of six is the lower gave the observed wetting in 50 of 59 pairs, and wrongly said 'wets' in 9 and 'does not wet' in 0, while guessing that metals alone are wetted gets 50. No nitride, silica or passivated face was among these. The search can miss a form's lowest cluster, and the slab, its mesh or a sheet's cell can be too small. A search of twice the effort from another seed, on 25 random pairs whose surface mostly stays intact, ended over 0.1 eV lower for 8 of 129 structures and as much higher for 1 (by at most 1.2 eV, or 11% of that one's binding against free atoms). It found 6 forms that the first hadn't, and missed 3. With a denser mesh (and a metal one layer thicker) or a wider sheet, the binding per atom of 12 clusters of four against free atoms moved by at most 0.09 eV (2%). Heaped less flat moved by at most 0.11 eV (10% of its mean size), but for one case whose new search missed the lowest heap, by 2.0 eV."], "members": [{"member": "2 atoms", "note": "Its own record lists doubts.", "r²SCAN+rVV10": 0.74, "PBEsol": 1.14, "rev-vdW-DF2": 0.98, "HSE06+D3(BJ)": 0.56}, {"member": "3 atoms", "note": "Its own record lists doubts.", "r²SCAN+rVV10": 0.6, "PBEsol": 0.78, "rev-vdW-DF2": 0.63}, {"member": "4 atoms", "note": "Its flat form's atoms differ in height by 1.0 Å, so that form isn't a level layer. Its own record lists doubts.", "r²SCAN+rVV10": 1.03, "PBEsol": 1.29, "rev-vdW-DF2": 1.07, "HSE06+D3(BJ)": 0.85}, {"member": "5 atoms", "note": "Its flat form's atoms differ in height by 1.7 Å, so that form isn't a level layer. Its own record lists doubts.", "r²SCAN+rVV10": -1.13, "PBEsol": -0.87, "rev-vdW-DF2": -1.06}, {"member": "6 atoms", "note": "Its flat form's atoms differ in height by 1.6 Å, so that form isn't a level layer. Its own record lists doubts.", "r²SCAN+rVV10": -3.02, "PBEsol": -3.18, "rev-vdW-DF2": -3.11, "HSE06+D3(BJ)": -2.54}], "agreement": {"margin": 0.05, "all methods": {"on_each_member's_sign": {"agree": 5, "disagree": 0}, "on_each_pair's_order": {"agree": 10, "disagree": 0}}, "PBEsol against r²SCAN+rVV10": {"on_each_member's_sign": {"agree": 5, "disagree": 0}, "on_each_pair's_order": {"agree": 10, "disagree": 0}, "mean_difference": 0.188, "mean_absolute_difference_as_percent_of_the_mean_size": 19.3, "mean_absolute_difference_in_changes_between_members_as_percent_of_their_mean_size": 12.0}, "rev-vdW-DF2 against r²SCAN+rVV10": {"on_each_member's_sign": {"agree": 5, "disagree": 0}, "on_each_pair's_order": {"agree": 10, "disagree": 0}, "mean_difference": 0.058, "mean_absolute_difference_as_percent_of_the_mean_size": 7.2, "mean_absolute_difference_in_changes_between_members_as_percent_of_their_mean_size": 7.0}, "HSE06+D3(BJ) against r²SCAN+rVV10": {"on_each_member's_sign": {"agree": 3, "disagree": 0}, "on_each_pair's_order": {"agree": 3, "disagree": 0}, "mean_difference": 0.04, "mean_absolute_difference_as_percent_of_the_mean_size": 17.5, "mean_absolute_difference_in_changes_between_members_as_percent_of_their_mean_size": 16.3}}}, {"quantity": "binding of the last atom, against a lone adatom, in eV", "methods_and_checks": ["Slab DFT in our DFT code, on the lowest flat and heaped clusters that a search with learned potentials and DFT found. Each semilocal method relaxed those, and any hybrid's or VASP's values are single points. A positive binding is a gain. One that breaks or much stretches a bond of the slab counts as reacted, and is used only where no other was found, or where most clusters react. A cluster is heaped if an atom sits on top of others, or stands over 1.2 Å above one and clearly further from the slab, so an upright one counts. Any other is called flat, and can be tilted, puckered or even three-dimensional. Either may be a saddle. This method missed our own marks against measurements. In r²SCAN+rVV10, dimers' binding on metals had a median error of 47% (0.09 eV; always guessing the measured median gives 34%), too strong in 6 of 14, with the right sign in 10 of 11 changes over 0.1 eV. Lone atoms' binding, nearly all on metals, had a median error of 26% (0.53 eV; always guessing the measured median gives 15%), too strong in 21 of 26, with the right sign in 48 of 62 changes over 0.1 eV. Whether the flat cluster of six is the lower gave the observed wetting in 50 of 59 pairs, and wrongly said 'wets' in 9 and 'does not wet' in 0, while guessing that metals alone are wetted gets 50. No nitride, silica or passivated face was among these. The search can miss a form's lowest cluster, and the slab, its mesh or a sheet's cell can be too small. A search of twice the effort from another seed, on 25 random pairs whose surface mostly stays intact, ended over 0.1 eV lower for 8 of 129 structures and as much higher for 1 (by at most 1.2 eV, or 11% of that one's binding against free atoms). It found 6 forms that the first hadn't, and missed 3. With a denser mesh (and a metal one layer thicker) or a wider sheet, the binding per atom of 12 clusters of four against free atoms moved by at most 0.09 eV (2%). Heaped less flat moved by at most 0.11 eV (10% of its mean size), but for one case whose new search missed the lowest heap, by 2.0 eV."], "members": [{"member": "2 atoms", "note": "Its own record lists doubts.", "r²SCAN+rVV10": 0.67, "PBEsol": 1.21, "rev-vdW-DF2": 1.51, "HSE06+D3(BJ)": 0.23}, {"member": "3 atoms", "note": "Its own record lists doubts.", "r²SCAN+rVV10": 0.63, "PBEsol": 0.36, "rev-vdW-DF2": 0.75}, {"member": "4 atoms", "note": "Its flat form's atoms differ in height by 1.0 Å, so that form isn't a level layer. Its own record lists doubts.", "r²SCAN+rVV10": 1.79, "PBEsol": 2.7, "rev-vdW-DF2": 2.89}, {"member": "5 atoms", "note": "Its flat form's atoms differ in height by 1.7 Å, so that form isn't a level layer. Its own record lists doubts.", "r²SCAN+rVV10": 1.52, "PBEsol": 1.63, "rev-vdW-DF2": 1.9}, {"member": "6 atoms", "note": "Its flat form's atoms differ in height by 1.6 Å, so that form isn't a level layer. Its own record lists doubts.", "r²SCAN+rVV10": 1.41, "PBEsol": 2.01, "rev-vdW-DF2": 2.32}], "agreement": {"margin": 0.05, "all methods": {"on_each_member's_sign": {"agree": 5, "disagree": 0}, "on_each_pair's_order": {"agree": 8, "disagree": 1, "too_close_to_tell": 1}}, "PBEsol against r²SCAN+rVV10": {"on_each_member's_sign": {"agree": 5, "disagree": 0}, "on_each_pair's_order": {"agree": 8, "disagree": 1, "too_close_to_tell": 1}, "mean_difference": 0.378, "mean_absolute_difference_as_percent_of_the_mean_size": 40.4, "mean_absolute_difference_in_changes_between_members_as_percent_of_their_mean_size": 89.9}, "rev-vdW-DF2 against r²SCAN+rVV10": {"on_each_member's_sign": {"agree": 5, "disagree": 0}, "on_each_pair's_order": {"agree": 8, "disagree": 1, "too_close_to_tell": 1}, "mean_difference": 0.67, "mean_absolute_difference_as_percent_of_the_mean_size": 55.6, "mean_absolute_difference_in_changes_between_members_as_percent_of_their_mean_size": 78.5}}}, {"quantity": "energy per atom over the bulk metal, in eV", "methods_and_checks": ["Slab DFT in our DFT code, on the lowest flat and heaped clusters that a search with learned potentials and DFT found. Each semilocal method relaxed those, and any hybrid's or VASP's values are single points. A positive binding is a gain. One that breaks or much stretches a bond of the slab counts as reacted, and is used only where no other was found, or where most clusters react. A cluster is heaped if an atom sits on top of others, or stands over 1.2 Å above one and clearly further from the slab, so an upright one counts. Any other is called flat, and can be tilted, puckered or even three-dimensional. Either may be a saddle. This method missed our own marks against measurements. In r²SCAN+rVV10, dimers' binding on metals had a median error of 47% (0.09 eV; always guessing the measured median gives 34%), too strong in 6 of 14, with the right sign in 10 of 11 changes over 0.1 eV. Lone atoms' binding, nearly all on metals, had a median error of 26% (0.53 eV; always guessing the measured median gives 15%), too strong in 21 of 26, with the right sign in 48 of 62 changes over 0.1 eV. Whether the flat cluster of six is the lower gave the observed wetting in 50 of 59 pairs, and wrongly said 'wets' in 9 and 'does not wet' in 0, while guessing that metals alone are wetted gets 50. No nitride, silica or passivated face was among these. The search can miss a form's lowest cluster, and the slab, its mesh or a sheet's cell can be too small. A search of twice the effort from another seed, on 25 random pairs whose surface mostly stays intact, ended over 0.1 eV lower for 8 of 129 structures and as much higher for 1 (by at most 1.2 eV, or 11% of that one's binding against free atoms). It found 6 forms that the first hadn't, and missed 3. With a denser mesh (and a metal one layer thicker) or a wider sheet, the binding per atom of 12 clusters of four against free atoms moved by at most 0.09 eV (2%). Heaped less flat moved by at most 0.11 eV (10% of its mean size), but for one case whose new search missed the lowest heap, by 2.0 eV."], "members": [{"member": "2 atoms", "note": "Its own record lists doubts.", "r²SCAN+rVV10": 2.74, "PBEsol": 2.77, "rev-vdW-DF2": 2.81}, {"member": "3 atoms", "note": "Its own record lists doubts.", "r²SCAN+rVV10": 2.64, "PBEsol": 2.86, "rev-vdW-DF2": 2.81}, {"member": "4 atoms", "note": "Its flat form's atoms differ in height by 1.0 Å, so that form isn't a level layer. Its own record lists doubts.", "r²SCAN+rVV10": 2.3, "PBEsol": 2.31, "rev-vdW-DF2": 2.27}, {"member": "5 atoms", "note": "Its flat form's atoms differ in height by 1.7 Å, so that form isn't a level layer. Its own record lists doubts.", "r²SCAN+rVV10": 2.15, "PBEsol": 2.2, "rev-vdW-DF2": 2.15}, {"member": "6 atoms", "note": "Its flat form's atoms differ in height by 1.6 Å, so that form isn't a level layer. Its own record lists doubts.", "r²SCAN+rVV10": 2.07, "PBEsol": 2.06, "rev-vdW-DF2": 2.0}], "agreement": {"margin": 0.04, "all methods": {"on_each_member's_sign": {"agree": 5, "disagree": 0}, "on_each_pair's_order": {"agree": 9, "disagree": 1}}, "PBEsol against r²SCAN+rVV10": {"on_each_member's_sign": {"agree": 5, "disagree": 0}, "on_each_pair's_order": {"agree": 9, "disagree": 1}, "mean_difference": 0.06, "mean_absolute_difference_as_percent_of_the_mean_size": 2.7, "mean_absolute_difference_in_changes_between_members_as_percent_of_their_mean_size": 27.3}, "rev-vdW-DF2 against r²SCAN+rVV10": {"on_each_member's_sign": {"agree": 5, "disagree": 0}, "on_each_pair's_order": {"agree": 9, "disagree": 0, "too_close_to_tell": 1}, "mean_difference": 0.028, "mean_absolute_difference_as_percent_of_the_mean_size": 2.9, "mean_absolute_difference_in_changes_between_members_as_percent_of_their_mean_size": 31.7}}}]}